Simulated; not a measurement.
{"film": "amorphous In–Ga oxide (In:Ga = 1:2)", "defect": "one Cl in place of an O", "series": "Cl atoms in place of O in amorphous In–Ga oxide (In:Ga = 1:2), from site to site", "method": "Plane-wave PAW DFT in our DFT code, at the one k-point (¼, ¼, ¼) and at the film's own fixed lattice. r²SCAN found the structures, with the middle of a smooth cutoff at 330 eV in the searches and then at 540 eV. HSE06, DD-PBE0 and HISS are single points at those structures, at 510 eV. DD-PBE0 has 1/ε∞ = 0.284 of exact exchange, by the film's calculated ε∞, and HISS is a double range-separated hybrid. An even number of electrons was relaxed without spin, and then tested for a lower magnetic state in r²SCAN, but not in the hybrids. \"HSE06, relaxed\" is no single point, but has each structure converged again in HSE06. At each charge DFT relaxed starting structures about the site. Where a first round of those gave a form of the wanted sort, with an even number of electrons, a learned potential proposed more. The lowest form of that sort was taken, which needn't be the lowest in the cell. Where hops were searched, it then settled, step by step, into any lower minimum that it reaches with its charge kept, either over less than 0.2 eV or, if that minimum is no hop away, by a way no higher than its lowest hop. The film wasn't annealed about it. At +1 it's the ion Cl⁻ at the chosen O's site, or within 2.5 Å of it. At −1, r²SCAN searched for a form that traps two further electrons on metals, of which one lies within 4.2 Å of that site or of the ion. Where there is none, or the level (+1/−1) lies over the conduction edge, it's a shallow donor as far as this search shows, and any such trap is at most metastable. Its starts had the ion at or beside its site, so that form and level are for an ion that has had no time to diffuse away. Parting into a neutral vacancy and a distant ion is often lower, and is estimated apart, where both were calculated. That adds the vacancy's formation energy to that of the added ion that is its cell's lowest in r²SCAN, with no interaction or barrier. Charge 0 wasn't searched, since all three traps of one electron that we tested gave it to the band in a larger cell. A hop moves the defect by over 1.5 Å, or changes which anions are bonded to each other. It keeps its charge all the way, and in r²SCAN has a barrier back of at least 0.15 eV. Ways on which the charge leaves for a band weren't aimed at, and don't count. A move of under 2.5 Å counts only if the ion both loses a metal and gains one. Changing places with an O was hardly searched. A hop may only cross the void that it's in, and leaving that can take several times as much, so the lowest doesn't show how mobile it is. Its hops were aimed at places between the film's atoms. Most leave its own site vacant, though an O may move in. Those by way of a second vacancy, which may be far lower, weren't searched. A hop's barrier is r²SCAN's highest saddle over the start, with no zero-point energy or correction for images. Where it has several, those within 0.1 eV of that one were tested too, and some lower ones, as where its prefactor is large. Its rate adds the waiting time over any of them that lengthens the wait by a quarter or more in some method. An untested one may still be the slowest. A rate is along that one way, and counts no time in any minimum but the start. A hop's end may fall further. A single hop may be undone, so these aren't the activation energies of diffusion. Climbing-image nudged elastic bands (NEBs) ran towards the likeliest neighbouring minima. A saddle was sought at each hump, and any that converged was relaxed down both sides, until saddles, or NEBs with no hump, joined the two ends, or a few rounds had run. The lowest hops found are given, with each sort of end in turn. Rates are from harmonic transition-state theory with quantum modes and no thermal expansion, times Skodje and Truhlar's tunnelling factor for a parabolic barrier. A prefactor is one saddle's rate divided by exp(−barrier/kT), so it includes the zero-point energy, which the barrier leaves out. Every method's rate has r²SCAN's prefactor, in which any other mode within 15 cm⁻¹ of zero counts as 15. The modes are the whole cell's, at the lower cutoff. Structures and charges are r²SCAN's. A way that was still unjoined after a few rounds of NEBs was dropped, unless those put it under every joined hop, in which case more were run. In, Ga and Zn count as bonded to O, F or N within 2.65, 2.35 and 2.5 Å, and to Cl within 0.35 more. Two anions are bonded within 2.1 Å, or 2.3 with Cl. A metal's count of O leaves out an added O₂. Its bond to O is broken or made if it passes that length by 0.15 Å on both sides.", "film's_making": "The film is modelled by 8 cubic, periodic and stoichiometric cells of 180 atoms, with no surface and no hydrogen of their own. A learned potential cooled each from a melt, at 10 K/ps from 1,900 to 700 K, at no pressure. r²SCAN relaxed the cells to zero pressure, though a cube keeps a shear stress of about 1 GPa, and aged them: it put a vacancy (neutral, and +2) or a proton at each O, or a hydride beside each metal atom, relaxed, undid that and relaxed again, and kept any form that was over 0.04 eV lower with no O–O or metal–metal bond. A wider search can still find lower ones. A sputtered or ALD film isn't made so, and its structure may differ.", "known_errors": "At 14 sites of seven such defects in two compositions, r²SCAN's search was repeated with about twice the starts and paths. Two, of F and Cl in an O's place, found lower starts and hadn't ended. Of the others' 14 lowest barriers, eight stayed within 0.05 eV, and six fell, by 3 to 23%, so a lower hop is often missed. Converged again in cells four times as large, in r²SCAN at the lower cutoff, 13 barriers moved by 0.06 eV (root mean square; 4% of their mean), and one of them by about 20%. Another, which moves 26 atoms, didn't converge there. At the same structures, 94 r²SCAN barriers, none of them O₂'s, differed in VASP by 0.05 eV (root mean square; 4% of their mean), and the oxide ion's by 9%. Against the RPA at the same structures, 131 barriers of F, Cl, N₂ and the oxide ion differed by 8% in r²SCAN, 4% in HSE06, 5% in DD-PBE0 and 14% in HISS (root mean squares, over their mean of 1.3 eV). These defects' prefactors weren't tested, and nor was the harmonic approximation.", "lab_check": "We know of no measured barrier or rate that is surely this defect's, so these values are unchecked.", "cell": {"atoms": "In24 Ga48 O108", "side_Å": 13.11, "film's_density_g/cm³": 5.82}, "site": "cell 7, site 105 (Ga3), an O that was chosen at random, apart from its cell's others", "charges": [{"charge": "+1", "start": {"it_is": "a chloride ion", "its_anions": [{"atom": "Cl", "its_metals_(and_how_many_O_each_has)": "Ga at 2.30 Å (4 O), Ga at 2.64 Å (4 O)", "Bader_charge_e": -0.63}]}, "search": "18 relaxations at neighbouring places, 12 NEBs and 15 saddles, some of which may be the same", "hops": [{"hop": "Cl moves to another place", "its_move_Å": 3.14, "its_metals": {"kept": "none", "lost": "Ga2", "gained": "Ga2"}, "from_its_site_at_the_start_and_the_end_Å": [0.5, 2.9], "an_O_ends_within_1_Å_of_where_it_was": false, "saddles_on_the_way": 1, "film's_change": {"furthest_move": "Cl by 3.14 Å", "move_over_0.5_Å": "1 Cl, 5 O and 1 Ga", "bonds_broken": "2 In–O and 4 Ga–O", "bonds_made": "2 Ga–O"}, "saddle": {"its_unstable_mode_moves_most": "Cl", "its_anions": [{"atom": "Cl", "its_metals_(and_how_many_O_each_has)": "Ga at 2.35 Å (4 O), Ga at 2.60 Å (4 O)", "Bader_charge_e": -0.69}], "atoms_within_3.5_Å_of_the_moving_Cl_xyz": "Cl 0.00 0.00 0.00; Ga -1.03 0.60 2.02; Ga 1.19 -1.17 -1.99; O -0.58 2.29 1.29; O -1.32 -1.28 2.12; O 2.57 -0.17 -1.11; O -0.10 -0.32 -2.90; Ga 2.80 0.95 0.57; Ga -1.59 0.61 -2.49; O 0.81 -2.74 -1.06; O -2.84 1.08 1.71; Ga -2.58 -2.11 1.04", "imaginary_wavenumber_cm⁻¹": 126}, "end": {"it_is": "a chloride ion", "its_anions": [{"atom": "Cl", "its_metals_(and_how_many_O_each_has)": "Ga at 2.29 Å (4 O), Ga at 2.44 Å (4 O)", "Bader_charge_e": -0.65}]}, "end_over_the_start_eV": {"r²SCAN": 0.56, "HSE06": 0.58, "DD-PBE0": 0.58, "HISS": 0.51, "HSE06, relaxed": 0.57}, "barrier_eV": {"r²SCAN": 1.58, "HSE06": 1.63, "DD-PBE0": 1.65, "HISS": 1.68, "HSE06, relaxed": 1.62}, "barrier's_range_across_methods": {"eV": 0.1, "percent_of_their_mean": 6}, "zero-point_change_eV": -0.01, "rates": {"100 °C": {"prefactor_THz": 14.0, "log10_of_the_rate_per_second": {"r²SCAN": -8.2, "HSE06": -8.8, "DD-PBE0": -9.1, "HISS": -9.6, "HSE06, relaxed": -8.8}, "range_in_decades": 1.4}, "250 °C": {"prefactor_THz": 15.0, "log10_of_the_rate_per_second": {"r²SCAN": -2.1, "HSE06": -2.5, "DD-PBE0": -2.7, "HISS": -3.1, "HSE06, relaxed": -2.5}, "range_in_decades": 1.0}, "400 °C": {"prefactor_THz": 15.0, "log10_of_the_rate_per_second": {"r²SCAN": 1.3, "HSE06": 1.0, "DD-PBE0": 0.9, "HISS": 0.6, "HSE06, relaxed": 1.0}, "range_in_decades": 0.8}}}], "barriers_of_the_other_hops_that_were_found,_in_r²SCAN_at_the_lower_cutoff_eV": [2.18, 2.53, 3.03, 3.17, 3.52]}], "note_on_the_runs": "A run of rough relaxations has up to four, with the time of all and the steps of the longest.", "run_times": ["rough r²SCAN relaxations of a search, in our DFT code, 5 runs (180 atoms): 494 to 1,544 s each on 4 vCPUs (AMD EPYC, Intel Xeon).", "rough r²SCAN bands, with their saddles and descents, in our DFT code, 12 runs (180 atoms): 662 to 4,884 s each on 4 vCPUs (AMD EPYC, AMD EPYC 9755, Intel Xeon).", "r²SCAN saddle search and single point, in our DFT code (180 atoms): 257 s on 8 vCPUs (AMD EPYC).", "single points in HSE06, DD-PBE0, HISS, with the search for lower states, in our DFT code, 2 runs (180 atoms): 40 to 43 s each on one H100.", "HSE06 saddle search and single point, in our DFT code (180 atoms): 30 s on one H100.", "r²SCAN relaxation and single point, in our DFT code (180 atoms): 207 s on 8 vCPUs (AMD EPYC).", "HSE06 relaxation and single point, in our DFT code (180 atoms): 26 s on one H100.", "the whole cell's rough r²SCAN force constants, by finite differences, in our DFT code, 2 runs (180 atoms): 204 to 222 s each on one H100."]}